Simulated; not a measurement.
{"material": "P6₃mc MoN(11-20) on P6₃/mmc MoS₂(0001)", "family": "metals on semiconductors and insulators", "design": {"substrate": "MoS2", "film": "MoN", "fit": 1}, "method": "One abrupt interface between two stoichiometric slabs in vacuum, at 0 K, with the film strained to the substrate. Indices are on the axes of each space group's standard setting. Each crystal was relaxed beforehand in r²SCAN+rVV10 in VASP. The learned potential PET-MAD ranked its faces and endings, and with D3 chose the arrangement, and but for magnetic metals and some other magnets set the film's thinning and inner displacements and each slab's far face, which DFT holds as they are. r²SCAN+rVV10 in our DFT code (PAW, 480 eV, dipole correction) relaxed up to 6 Å on each side of the interface, and the same atoms of each slab alone, for up to three pairs of endings. The values are those of the pair with the highest work of separation less the cost of its two cuts, which is the potential's less what the bare slabs gain in DFT. Band edges are those of the unstrained bulk crystals in HSE06, plus any spin–orbit shift from r²SCAN in VASP, lined up by the atoms' potentials in each slab's middle, and followed to the interface along any field there.", "check_against_measurements": {"summary": "The barriers were compared with published measurements on 249 pairs, whatever face was measured and with a pair's two barriers related by its measured gap, and were 0.45 eV off for electrons and 0.53 for holes (root mean square), with the largest misses on wide gaps. Their differences between two substrates under one metal beat predicting none, though for electrons only narrowly without the gaps of over 5 eV, but those between two metals on one substrate didn't: they were 0.44 eV off against 0.38, though 70% of those measured at 0.2 eV or more had the right sign. The works were compared with those of 62 pairs, mostly from liquid drops on ceramics or glass and then raised by 28% (the median by which the solid metals' calculated surface energies exceed their liquids' measured surface tensions), and were 0.76 J/m² too high on average, most of all on nitrides, SiC and diamond, and their differences were worse than predicting none (1.04 against 0.54 J/m²). The dipole is unchecked. Where two metals' barriers were calculated to differ by 0.65 eV or more, the measured difference was typically a third of that, so a ranking of metals is the calculation's, and may not hold in real contacts. The 25 electron barriers that were calculated at 0.6 eV or less, with 1.5 eV or more for holes, were 0.5 eV too low on average. About a fifth of the library was added after this comparison: most of its magnets, ordered alloys and semimetals, every crystal of over 24 atoms, and those with Pr, Nd or a noble gas. Eleven electron barriers with those metals, seven of them Cr's, were then 0.77 eV off, or 0.43 without Cr on BN, which was 2.2 eV too low. Three more were stopped unfinished.", "properties": {"electron barrier": {"bar": "missed, with an error in a change of substrate of 0.63 eV, against a bar of 0.40 and 1.31 for predicting no change", "least_change_taken_as_resolved": "0.65 eV"}, "hole barrier": {"bar": "missed, with an error in a change of substrate of 0.80 eV, against a bar of 0.40 and 1.71 for predicting no change", "least_change_taken_as_resolved": "0.8 eV"}}, "failed": {"a barrier's change between two metals on one substrate": "an error of 0.44 eV, against a bar of 0.40 and 0.38 for predicting no change", "work of separation": "an error in a change of 1.04 J/m², against a bar of 0.45 and 0.54 for predicting no change"}}, "known_limit": "Against measurements of liquid metals on crystals with a gap, this method's works of separation did worse than predicting no change. They are those of ideal, clean faces, and can be many times the measured ones, above all on diamond, SiC and nitrides.", "warnings": ["Nothing tests how far the two crystals would react in time, or whether this interface could be grown. Other faces, endings or oxygen contents can give very different values."], "substrate": {"formula": "MoS2", "space_group": "P6_3/mmc", "lattice_lengths_A": [3.175, 3.175, 12.402], "face": "(0001)", "cells_in_the_ending": 1, "outer_planes_before_relaxing": "S, Mo at 1.6 Å", "on_the_relaxed_bare_face": "each element's outermost atom lies at a depth of 0.0 Å for S and 1.6 Å for Mo", "hse06_gap_eV": 1.45, "r2scan_rvv10_gap_without_spin_orbit_coupling_eV": 1.01, "spin_orbit_coupling_included": true, "bare_ionisation_energy_eV": 5.73, "bare_electron_affinity_eV": 4.29}, "film": {"formula": "MoN", "space_group": "P6_3mc", "lattice_lengths_A": [5.733, 5.733, 5.637], "face": "(11-20)", "cells_in_the_ending": 1, "outer_planes_before_relaxing": "Mo₄N₄, Mo₄N₄ at 1.4 Å, Mo₄N₄ at 2.9 Å", "on_the_relaxed_bare_face": "each element's outermost atom lies at a depth of 0.0 Å for N and 0.2 Å for Mo", "note": "The lattice lengths are the unstrained crystal's, and the bare levels the strained film's.", "bare_work_function_eV": 4.03}, "fit": "1 cell of MoN(11-20) on 6 of MoS₂(0001), with [0001] along [1-100], in 52.4 Å² and 152 atoms; the film is strained by −2.5% and −4.1% in the plane and +3.5% along its normal", "values": {"electron_barrier_eV": 0.45, "hole_barrier_eV": 1.0, "work_of_separation_J_per_m2": 1.35, "shortest_distance_across_A": 2.47, "interface_dipole_eV": -0.7}, "standard_errors": {"work_of_separation_J_per_m2": 0.01, "interface_dipole_eV": 0.02, "shortest_distance_across_A": 0.02}, "definitions": {"electron_barrier_eV": "The substrate's conduction edge less the Fermi level.", "hole_barrier_eV": "The Fermi level less the substrate's valence edge.", "work_of_separation_J_per_m2": "The energy to part the interface into two relaxed slabs, with the film still strained.", "shortest_distance_across_A": "The shortest distance between an atom of the substrate and one of the film.", "interface_dipole_eV": "How far joining raises the film's levels against the substrate's, from where a common vacuum level puts them.", "standard_errors": "Rough allowances for tied endings, a field in a slab, charge in r²SCAN's bands or a semimetal's gap on the k-mesh. They aren't statistical, and leave out the method's own error."}, "search": ["the learned potential PET-MAD, with D3's dispersion, relaxed 30 placings of 3 pairs of endings, and has a work of separation of 1.69 J/m² for this one", "MoS₂ ends, before relaxing and in one cell of its face, in S, Mo at 1.6 Å", "MoN ends, before relaxing and in one cell of its face, in Mo₄N₄, Mo₄N₄ at 1.4 Å, Mo₄N₄ at 2.9 Å"], "other_endings": ["in the same DFT with MoN ending in Mo₄N₄, Mo₄N₄ at 1.5 Å, Mo₄N₄ at 3.0 Å, which ranks 0.02 J/m² behind: electron barrier 0.45 eV, hole barrier 1.00 eV, dipole −0.74 eV and work of separation 1.33 J/m², with a bare work function of 4.00 eV for MoN and Mo–S nearest across (its joined cell's furthest atom, of Mo, moved 0.31 Å)", "in the same DFT with MoN ending in Mo₂N₂, Mo₄N₄ at 1.5 Å, Mo₄N₄ at 3.0 Å (the cut goes through a plane of Mo₄N₄, and leaves it partly filled, with Mo₂N₂), which ranks 0.44 J/m² behind: electron barrier 0.41 eV, hole barrier 1.04 eV, dipole −0.37 eV and work of separation 0.91 J/m², with a bare work function of 4.32 eV for MoN and Mo–S nearest across (its joined cell's furthest atom, of Mo, moved 0.34 Å)", "another pair of endings ties with the first, in this ranking or in the potential's alone, so its values could have come first"], "bonding": "shortest distance across 2.47 Å (Mo–S, the film's atom first); contacts within 1.17 times their covalent radii and 0.7 Å of both atoms' shortest: Mo–S 7.6 per nm² at 2.47–2.52 Å", "structure": {"cell_A": [[0.0, 5.499, 0.0], [-9.524, 0.0, 0.0], [0.0, 0.0, 50.4]], "symbols": "S Mo S S Mo S S Mo S S Mo S S Mo S S Mo S S Mo S S Mo S S Mo S S Mo S S Mo S S Mo S S Mo S S Mo S S Mo S S Mo S S Mo S S Mo S S Mo S S Mo S S Mo S S Mo S S Mo S S Mo S Mo Mo N N N N Mo Mo Mo Mo Mo Mo N N N N Mo Mo N N N N Mo Mo Mo Mo Mo Mo N N N N Mo Mo N N N N Mo Mo Mo Mo Mo Mo N N N N Mo Mo N N N N Mo Mo Mo Mo Mo Mo N N N N Mo Mo N N N N Mo Mo Mo Mo Mo Mo N N N N", "substrate_atoms": 72, "positions_from_the_learned_potential_A": [[-4.76, 0.92, 6.6], [-6.35, 1.83, 8.16], [-4.76, 0.92, 9.71], [-6.35, 1.83, 12.76], [-4.76, 0.92, 14.32], [-6.35, 1.83, 15.87], [-4.76, 0.92, 18.96], [-6.35, 1.83, 20.52], [-4.76, 0.92, 22.07], [-6.36, 1.84, 25.04], [-4.75, 0.93, 26.58], [-6.29, 1.89, 28.19], [-6.35, 3.67, 6.6], [-7.94, 4.58, 8.16], [-6.35, 3.67, 9.71], [-7.94, 4.58, 12.76], [-6.35, 3.67, 14.32], [-7.94, 4.58, 15.87], [-6.35, 3.67, 18.96], [-7.94, 4.58, 20.52], [-6.35, 3.67, 22.07], [-7.94, 4.6, 25.04], [-6.35, 3.69, 26.58], [-7.93, 4.57, 28.13], [-1.59, 0.92, 6.6], [-3.18, 1.83, 8.16], [-1.59, 0.92, 9.71], [-3.17, 1.83, 12.76], [-1.59, 0.92, 14.32], [-3.17, 1.83, 15.87], [-1.59, 0.92, 18.96], [-3.17, 1.83, 20.52], [-1.59, 0.92, 22.07], [-3.16, 1.86, 25.04], [-1.59, 0.9, 26.6], [-3.17, 1.83, 28.13], [-3.18, 3.67, 6.6], [-4.76, 4.58, 8.16], [-3.18, 3.67, 9.71], [-4.76, 4.58, 12.76], [-3.17, 3.67, 14.32], [-4.76, 4.58, 15.87], [-3.17, 3.67, 18.96], [-4.76, 4.58, 20.52], [-3.17, 3.67, 22.07], [-4.74, 4.59, 25.04], [-3.17, 3.67, 26.63], [-4.81, 4.64, 28.19], [-7.94, 0.92, 6.6], [-0.0, 1.83, 8.16], [-7.94, 0.92, 9.71], [-0.0, 1.83, 12.76], [-7.94, 0.92, 14.32], [-0.0, 1.83, 15.87], [-7.94, 0.92, 18.96], [-0.0, 1.83, 20.52], [-7.94, 0.92, 22.07], [-9.51, 1.82, 25.06], [-7.93, 0.92, 26.63], [-0.05, 1.81, 28.22], [-0.0, 3.67, 6.6], [-1.59, 4.58, 8.16], [-0.0, 3.67, 9.71], [-1.59, 4.58, 12.76], [-0.0, 3.67, 14.32], [-1.59, 4.58, 15.87], [-0.0, 3.67, 18.96], [-1.59, 4.58, 20.52], [-0.0, 3.67, 22.07], [-1.58, 4.57, 25.06], [-9.51, 3.65, 26.6], [-1.52, 4.56, 28.22], [-3.16, 1.91, 43.6], [-7.93, 4.63, 43.6], [-6.41, 3.23, 43.8], [-4.66, 0.55, 43.77], [-1.65, 3.3, 43.8], [-9.42, 0.48, 43.77], [-7.88, 1.88, 43.53], [-3.13, 4.66, 43.53], [-0.77, 1.9, 42.54], [-0.8, 4.65, 42.3], [-5.53, 4.63, 42.53], [-5.56, 1.89, 42.31], [-7.14, 0.45, 42.25], [-3.93, 3.24, 42.26], [-2.38, 0.59, 42.25], [-8.7, 3.29, 42.27], [-7.87, 1.9, 40.87], [-3.11, 4.63, 40.87], [-1.51, 3.21, 40.88], [-0.03, 0.58, 40.86], [-6.28, 3.33, 40.88], [-4.8, 0.45, 40.87], [-3.18, 1.88, 40.7], [-7.94, 4.65, 40.7], [-5.49, 1.91, 39.45], [-5.66, 4.66, 39.33], [-0.72, 4.62, 39.45], [-0.89, 1.87, 39.32], [-2.42, 0.4, 39.34], [-8.69, 3.14, 39.35], [-7.19, 0.63, 39.33], [-3.93, 3.4, 39.35], [-3.17, 1.89, 38.04], [-7.93, 4.64, 38.04], [-6.3, 3.27, 37.88], [-4.81, 0.52, 37.89], [-1.54, 3.28, 37.88], [-0.05, 0.51, 37.87], [-7.93, 1.89, 37.72], [-3.17, 4.64, 37.73], [-0.69, 1.91, 36.4], [-0.91, 4.66, 36.4], [-5.43, 4.62, 36.4], [-5.66, 1.88, 36.39], [-7.17, 0.37, 36.4], [-3.92, 3.12, 36.4], [-2.43, 0.67, 36.4], [-8.69, 3.41, 36.4], [-7.93, 1.89, 35.07], [-3.17, 4.64, 35.06], [-1.54, 3.25, 34.92], [-0.05, 0.52, 34.93], [-6.3, 3.28, 34.93], [-4.81, 0.51, 34.92], [-3.18, 1.89, 34.75], [-7.94, 4.64, 34.75], [-5.47, 1.91, 33.48], [-5.65, 4.66, 33.45], [-0.7, 4.62, 33.48], [-0.89, 1.87, 33.45], [-2.43, 0.38, 33.44], [-8.69, 3.12, 33.45], [-7.19, 0.66, 33.44], [-3.93, 3.41, 33.44], [-3.18, 1.89, 32.07], [-7.94, 4.64, 32.07], [-6.33, 3.25, 31.98], [-4.8, 0.51, 31.98], [-1.56, 3.29, 31.98], [-0.03, 0.52, 31.98], [-7.94, 1.89, 31.73], [-3.19, 4.64, 31.73], [-0.74, 1.92, 30.61], [-0.86, 4.67, 30.6], [-5.51, 4.61, 30.61], [-5.62, 1.86, 30.59], [-7.12, 0.43, 30.63], [-4.0, 3.17, 30.63], [-2.36, 0.59, 30.63], [-8.76, 3.35, 30.63]], "relaxed_positions_A": [[-4.76, 0.92, 6.6], [-6.35, 1.83, 8.16], [-4.76, 0.92, 9.71], [-6.35, 1.83, 12.76], [-4.76, 0.92, 14.32], [-6.35, 1.83, 15.87], [-4.76, 0.92, 18.96], [-6.35, 1.83, 20.52], [-4.76, 0.92, 22.07], [-6.36, 1.87, 25.09], [-4.75, 0.97, 26.62], [-6.31, 1.92, 28.21], [-6.35, 3.67, 6.6], [-7.94, 4.58, 8.16], [-6.35, 3.67, 9.71], [-7.94, 4.58, 12.76], [-6.35, 3.67, 14.32], [-7.94, 4.58, 15.87], [-6.35, 3.67, 18.96], [-7.94, 4.58, 20.52], [-6.35, 3.67, 22.07], [-7.93, 4.63, 25.08], [-6.36, 3.72, 26.62], [-7.93, 4.6, 28.19], [-1.59, 0.92, 6.6], [-3.18, 1.83, 8.16], [-1.59, 0.92, 9.71], [-3.17, 1.83, 12.76], [-1.59, 0.92, 14.32], [-3.17, 1.83, 15.87], [-1.59, 0.92, 18.96], [-3.17, 1.83, 20.52], [-1.59, 0.92, 22.07], [-3.17, 1.88, 25.08], [-1.61, 0.93, 26.64], [-3.17, 1.86, 28.19], [-3.18, 3.67, 6.6], [-4.76, 4.58, 8.16], [-3.18, 3.67, 9.71], [-4.76, 4.58, 12.76], [-3.17, 3.67, 14.32], [-4.76, 4.58, 15.87], [-3.17, 3.67, 18.96], [-4.76, 4.58, 20.52], [-3.17, 3.67, 22.07], [-4.75, 4.62, 25.09], [-3.17, 3.68, 26.67], [-4.79, 4.67, 28.21], [-7.94, 0.92, 6.6], [-0.0, 1.83, 8.16], [-7.94, 0.92, 9.71], [0.0, 1.83, 12.76], [-7.94, 0.92, 14.32], [0.0, 1.83, 15.87], [-7.94, 0.92, 18.96], [0.0, 1.83, 20.52], [-7.94, 0.92, 22.07], [-9.52, 1.84, 25.11], [-7.93, 0.93, 26.67], [-0.06, 1.82, 28.23], [-0.0, 3.67, 6.6], [-1.59, 4.58, 8.16], [-0.0, 3.67, 9.71], [-1.59, 4.58, 12.76], [0.0, 3.67, 14.32], [-1.59, 4.58, 15.87], [0.0, 3.67, 18.96], [-1.59, 4.58, 20.52], [0.0, 3.67, 22.07], [-1.59, 4.59, 25.11], [-9.5, 3.68, 26.64], [-1.52, 4.57, 28.23], [-3.17, 1.88, 43.66], [-7.93, 4.6, 43.65], [-6.42, 3.2, 43.86], [-4.67, 0.52, 43.83], [-1.66, 3.27, 43.85], [-9.43, 0.46, 43.83], [-7.89, 1.85, 43.59], [-3.14, 4.63, 43.58], [-0.78, 1.87, 42.6], [-0.81, 4.62, 42.36], [-5.54, 4.61, 42.59], [-5.57, 1.86, 42.36], [-7.15, 0.42, 42.31], [-3.94, 3.21, 42.32], [-2.39, 0.56, 42.31], [-8.7, 3.26, 42.32], [-7.88, 1.87, 40.93], [-3.12, 4.6, 40.93], [-1.52, 3.18, 40.94], [-0.04, 0.56, 40.92], [-6.29, 3.3, 40.94], [-4.81, 0.43, 40.92], [-3.19, 1.85, 40.76], [-7.95, 4.62, 40.76], [-5.5, 1.89, 39.51], [-5.67, 4.63, 39.39], [-0.73, 4.59, 39.51], [-0.9, 1.84, 39.38], [-2.43, 0.37, 39.39], [-8.7, 3.11, 39.41], [-7.2, 0.61, 39.39], [-3.94, 3.37, 39.41], [-3.18, 1.86, 38.1], [-7.94, 4.61, 38.09], [-6.31, 3.24, 37.94], [-4.82, 0.49, 37.95], [-1.55, 3.25, 37.94], [-0.06, 0.48, 37.93], [-7.94, 1.86, 37.78], [-3.18, 4.61, 37.78], [-0.7, 1.88, 36.46], [-0.92, 4.63, 36.45], [-5.44, 4.59, 36.46], [-5.67, 1.85, 36.45], [-7.18, 0.34, 36.46], [-3.93, 3.09, 36.46], [-2.44, 0.64, 36.46], [-8.7, 3.38, 36.46], [-7.94, 1.86, 35.14], [-3.18, 4.61, 35.13], [-1.54, 3.23, 34.99], [-0.06, 0.48, 35.0], [-6.3, 3.25, 35.0], [-4.81, 0.5, 35.0], [-3.18, 1.87, 34.8], [-7.94, 4.62, 34.81], [-5.47, 1.88, 33.53], [-5.65, 4.63, 33.53], [-0.71, 4.6, 33.52], [-0.88, 1.85, 33.52], [-2.43, 0.35, 33.52], [-8.69, 3.1, 33.52], [-7.2, 0.63, 33.52], [-3.92, 3.38, 33.51], [-3.19, 1.87, 32.13], [-7.93, 4.61, 32.13], [-6.31, 3.25, 32.05], [-4.81, 0.5, 32.05], [-1.55, 3.22, 32.03], [-0.04, 0.47, 32.03], [-7.93, 1.87, 31.82], [-3.18, 4.62, 31.82], [-0.64, 1.94, 30.63], [-0.95, 4.69, 30.63], [-5.44, 4.57, 30.65], [-5.68, 1.82, 30.65], [-7.1, 0.39, 30.72], [-4.01, 3.14, 30.73], [-2.34, 0.62, 30.72], [-8.78, 3.37, 30.73]], "largest_force_eV_per_A": 0.052}, "run_times": ["structure search with the learned potential PET-MAD and D3 (152 atoms): 235 s on 16 vCPUs (Intel Xeon).", "r²SCAN+rVV10 potentials and edges of a bulk crystal in our DFT code (6 atoms): 5 s on 16 vCPUs (Intel Xeon).", "HSE06 band edges of a bulk crystal in our DFT code (6 atoms): 6 s on 16 vCPUs (AMD EPYC).", "r²SCAN+rVV10 relaxation of a slab in our DFT code, 7 runs (72 to 152 atoms): 28 to 935 s each on 16 vCPUs (AMD EPYC).", "r²SCAN+rVV10 single point of a slab in our DFT code, 3 runs (152 atoms): 170 to 220 s each on 60 vCPUs (AMD EPYC, Intel Xeon).", "r²SCAN+rVV10 single point of a slab in our DFT code, 4 runs (72 to 80 atoms): 52 to 132 s each on 16 vCPUs (AMD EPYC, Intel Xeon)."]}